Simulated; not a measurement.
{"formula": "Rb2AgPSe4", "space_group": "P-1", "property": "orbital make-up of the electronic states", "method": {"name": "r²SCAN+rVV10, with Löwdin's projections of the states", "program": "our DFT code", "known_error": "In our tests on 61 crystals, our DFT code and VASP agreed within 0.05 eV on a centre and 1 point on a share nine times in ten, but another choice of orbitals often changes a share by 10 to 60% of itself, and typically moves a centre by 0.1 eV, or by 0.3 for an early metal's d and 0.7 for a metal's p."}, "notes": ["Our DFT code projects the states on free atoms' orbitals, made orthogonal by Löwdin's method, and our own script averages over energy, so counts and shares are approximate.", "A shell's centre is the mean energy of the middle 80% of its filled states, over all its element's atoms, and its marks are the means around their 10% and 90% points. Its count includes its share of the bonds, so a formally empty shell has one too.", "Energies are from the valence-band top, and states are counted down to −12 eV, or −17 for Rb 4p, P 3p and Se 4p. A shell may have gaps between its marks, so its centre is a mean and needn't be a level. Weight in a distant band can pull a mark far out, and the centre too.", "The shares of the highest filled and the lowest empty state are means over any states that are degenerate with them. Those within 0.3 eV can differ, since a flatter band nearby can outweigh that state.", "These states are calculated without spin–orbit coupling, which would split Rb 4p and Se 4p.", "The remaining notes are on the crystal's structure and ground state.", "r²SCAN+rVV10 puts Cu's and Ag's filled d levels too high, so such a compound's gap is typically 0.6 to 1.1 eV too narrow, and can close."], "caution": "Some of these results are doubtful; see the notes after them.", "values": {"filled_shells": {"Rb 4p": {"electrons_per_atom": 6.0, "centre_eV": -10.74, "lower_mark_eV": -10.9, "upper_mark_eV": -10.6}, "Ag 4d": {"electrons_per_atom": 9.9, "centre_eV": -3.15, "lower_mark_eV": -4.0, "upper_mark_eV": -1.4}, "P 3p": {"electrons_per_atom": 2.9, "centre_eV": null, "lower_mark_eV": null, "upper_mark_eV": -3.7}, "Se 4p": {"electrons_per_atom": 4.7, "centre_eV": -2.11, "lower_mark_eV": -5.5, "upper_mark_eV": -0.4}}, "shares_within_0.3_eV_of_the_valence_band_top_percent": {"Se 4p": 82, "Ag 4d": 14, "the rest": 3}, "shares_within_0.3_eV_of_the_conduction_band_bottom_percent": {"Se 4p": 55, "P 3p": 3, "Ag 4d": 1, "the rest": 41}, "shares_of_the_highest_filled_state_percent": {"Se 4p": 84, "Ag 4d": 13, "P 3p": 1, "the rest": 2}, "shares_of_the_lowest_empty_state_percent": {"Se 4p": 50, "P 3p": 1, "Ag 4d": 1, "the rest": 48}}, "structure": {"cell": {"a": 6.899, "b": 7.135, "c": 11.286, "alpha": 94.96, "beta": 107.94, "gamma": 111.48}, "sites": [["Rb", "2i", 0.0597, 0.0152, 0.3074], ["Rb", "2i", 0.3561, 0.731, 0.1049], ["Ag", "2i", 0.2894, 0.583, 0.416], ["P", "2i", 0.367, 0.6513, 0.7341], ["Se", "2i", 0.0661, 0.574, 0.7878], ["Se", "2i", 0.3343, 0.362, 0.6208], ["Se", "2i", 0.3294, 0.2194, 0.0924], ["Se", "2i", 0.3785, 0.8806, 0.6126]], "relaxed_in": "r²SCAN+rVV10", "starting_structure": "a guess, made by putting other elements into another crystal's structure, and relaxing or resizing it with learned potentials"}, "ground_state": {"method": "r²SCAN+rVV10", "program": "our DFT code", "energy_above_hull_meV_per_atom": 2, "magnetic_order": "none"}, "notes_on_the_results": {"notes": ["Part of P 3p lies far down, among the s bands, which pull its lower mark down to −12.9 eV, and can pull its centre too, which comes out at −6.59 eV, so neither is given as a value.", "The highest energy at which Rb 4p holds most of the states is −10.57 eV, and the next band begins 1.55 eV above that.", "The rest of the states lies in shells that aren't named, such as most elements' outer s, or in no orbital, as between the atoms. At the conduction-band bottom it is so large that the named shells are a poor description. Most metals' empty p shells aren't projected on, so their neighbours' counts and shares take in part of that weight."]}, "run_times": {"this_property": ["Our DFT code, r²SCAN+rVV10 single point with density of states (16 atoms, 48 k-points, 486-point k-mesh for the density of states): 2.6 min on 16 vCPUs (Intel Xeon)."]}}